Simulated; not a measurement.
{"formula": "NiIrSn2", "space_group": "Pnnm", "property": "orbital make-up of the electronic states", "method": {"name": "r²SCAN, with Löwdin's projections of the states", "program": "our DFT code", "known_error": "In our tests on 61 crystals, our DFT code and VASP agreed within 0.05 eV on a centre and 1 point on a share nine times in ten, but another choice of orbitals often changes a share by 10 to 60% of itself, and typically moves a centre by 0.1 eV, or by 0.3 for an early metal's d and 0.7 for a metal's p."}, "notes": ["Our DFT code projects the states on free atoms' orbitals, made orthogonal by Löwdin's method, and our own script averages over energy, so counts and shares are approximate.", "A shell's centre is the mean energy of the middle 80% of its filled states, over all its element's atoms, and its marks are the means around their 10% and 90% points. Its count includes its share of the bonds, so a formally empty shell has one too.", "Energies are from the Fermi level, and states are counted down to −12 eV, or −17 for Sn 5s and Sn 5p. A shell may have gaps between its marks, so its centre is a mean and needn't be a level. Weight in a distant band can pull a mark far out, and the centre too.", "Densities of states are of both spins, and are converged to about 5%, except beside narrow peaks and in dips. Those at the Fermi level are averaged over about 0.1 eV, so beside a steep edge they take in its tail.", "The rest of the states lies in shells that aren't named, such as most elements' outer s, or in no orbital, as between the atoms. Most metals' empty p shells aren't projected on, so their neighbours' counts and shares take in part of that weight.", "These states are calculated without spin–orbit coupling, which would split Ir 5d and Sn 5p."], "structure": {"cell": {"a": 5.288, "b": 7.005, "c": 3.978}, "sites": [["Ni", "2a", 0, 0, 0], ["Ir", "2d", 0, 0.5, 0.5], ["Sn", "4g", 0.2551, 0.3316, 0]], "relaxed_in": "r²SCAN", "starting_structure": "a guess, made by putting other elements into another crystal's structure, and relaxing or resizing it with learned potentials"}, "values": {"filled_shells": {"Ni 3d": {"electrons_per_atom": 8.9, "centre_eV": -1.71, "lower_mark_eV": -3.3, "upper_mark_eV": -0.8}, "Ir 5d": {"electrons_per_atom": 8.2, "centre_eV": -2.79, "lower_mark_eV": -5.0, "upper_mark_eV": -1.0}, "Sn 5s": {"electrons_per_atom": 1.5, "centre_eV": -7.6, "lower_mark_eV": -9.8, "upper_mark_eV": -3.0}, "Sn 5p": {"electrons_per_atom": 2.6, "centre_eV": -3.48, "lower_mark_eV": -7.1, "upper_mark_eV": -0.9}}, "states_at_the_fermi_level_per_eV_per_atom": 0.42, "mean_states_per_eV_per_atom_in_ranges_from_the_fermi_level": {"−1.5 to 0 eV": 0.99, "−0.3 to 0 eV": 0.45, "0 to 0.3 eV": 0.44, "0 to 1.5 eV": 0.38}, "shares_at_the_fermi_level_percent": {"Sn 5p": 37, "Ni 3d": 29, "Ir 5d": 21, "Sn 5s": 6, "the rest": 6}, "states_at_the_fermi_level_per_eV_per_atom_of_its_element": {"Ni 3d": 0.5, "Ir 5d": 0.36, "Sn 5s": 0.048, "Sn 5p": 0.31}}, "ground_state": {"method": "r²SCAN", "program": "our DFT code", "energy_above_hull_meV_per_atom": 0, "magnetic_order": "none"}, "notes_on_the_results": {"notes": ["Within 1.5 eV of the Fermi level the density of states, per eV and atom and averaged over about 0.1 eV, is highest (2.51) at the lower end of that range. Within 1.5 eV of the Fermi level it is lowest (0.34) at +0.70 eV."]}, "run_times": {"this_property": ["Our DFT code, r²SCAN single point with density of states (8 atoms, 315 k-points, 2,210-point k-mesh for the density of states): 26 s on 16 vCPUs (AMD EPYC)."]}}